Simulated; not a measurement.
{"material": "Pm-3m K₃AuO(110) on P-4m2 CdZnTe₂(112) [zincblende (110)]", "family": "junctions of semiconductors and insulators", "design": {"substrate": "CdZnTe2", "film": "K3AuO", "fit": 1}, "method": "One abrupt interface between two stoichiometric slabs in vacuum, at 0 K, with the film strained to the substrate. Indices are on the axes of each space group's standard setting. Each crystal was relaxed beforehand in r²SCAN+rVV10 in VASP. The learned potential PET-MAD ranked its faces and endings, and with D3 chose the arrangement, and but for magnetic metals and some other magnets set the film's thinning and inner displacements and each slab's far face, which DFT holds as they are. r²SCAN+rVV10 in our DFT code (PAW, 480 eV, dipole correction) relaxed up to 6 Å on each side of the interface, and the same atoms of each slab alone, for up to three pairs of endings. The values are those of the pair with the highest work of separation less the cost of its two cuts, which is the potential's less what the bare slabs gain in DFT. Band edges are those of the unstrained bulk crystals in HSE06, plus any spin–orbit shift from r²SCAN in VASP, lined up by the atoms' potentials in each slab's middle, and followed to the interface along any field there.", "check_against_measurements": {"summary": "The valence offsets were compared with published measurements on 103 pairs, whatever face was measured, and the conduction offsets on 40, many of them derived from measured gaps. They were 0.91 and 0.93 eV off (root mean square). Half of the valence offsets were within 0.38 eV, but 19 missed by over 1 eV, and the worst by 3.9 eV. Sorted afterwards, those with a face that is said to be made neutral by a partly filled plane, or with a warning of a field, did no better than predicting no change, and those with a gap of over 6 eV were about 1.2 eV off. The work and the dipole are unchecked. About a fifth of the library was added after this comparison: most of its magnets, ordered alloys and semimetals, every crystal of over 24 atoms, and those with Pr, Nd or a noble gas.", "properties": {"valence offset": {"bar": "missed, with a mean error in a change of 0.92 eV, against a bar of 0.35 and 1.76 for predicting no change", "least_change_taken_as_resolved": "0.95 eV"}, "conduction offset": {"bar": "missed, with a mean error in a change of 0.70 eV, against a bar of 0.35 and 1.42 for predicting no change", "least_change_taken_as_resolved": "0.95 eV"}}}, "warnings": ["CdZnTe₂ is a small ordered cell, which stands for a crystal whose mixed atoms are usually disordered. Its gap and band edges may differ from a random one's by a few tenths of an eV.", "Nothing tests how far the two crystals would react in time, or whether this interface could be grown. Other faces, endings or oxygen contents can give very different values."], "caution": "Some of these results are doubtful; see the notes after them.", "substrate": {"formula": "CdZnTe2", "space_group": "P-4m2", "lattice_lengths_A": [4.431, 4.431, 6.381], "face": "(112)", "cells_in_the_ending": 1, "outer_planes_before_relaxing": "CdZnTe₂, CdZnTe₂ at 2.3 Å", "on_the_relaxed_bare_face": "each element's outermost atom lies at a depth of 0.0 Å for Te, 0.9 Å for Cd and 0.9 Å for Zn", "hse06_gap_eV": 1.53, "r2scan_rvv10_gap_without_spin_orbit_coupling_eV": 1.36, "spin_orbit_coupling_included": true, "bare_ionisation_energy_eV": 5.37, "bare_electron_affinity_eV": 3.84}, "film": {"formula": "K3AuO", "space_group": "Pm-3m", "lattice_lengths_A": [5.185, 5.185, 5.185], "face": "(110)", "cells_in_the_ending": 1, "outer_planes_before_relaxing": "K, KAuO at 1.8 Å (the cut goes through a plane of K₂, and leaves it partly filled, with K)", "on_the_relaxed_bare_face": "each element's outermost atom lies at a depth of 0.0 Å for K, 1.3 Å for O and 1.6 Å for Au", "note": "The lattice lengths are the unstrained crystal's, and the bare levels the strained film's.", "hse06_gap_eV": 1.41, "r2scan_rvv10_gap_without_spin_orbit_coupling_eV": 0.65, "spin_orbit_coupling_included": true, "bare_ionisation_energy_eV": 2.33, "bare_electron_affinity_eV": 0.92}, "fit": "3 cells of K₃AuO(110) on 2 of CdZnTe₂(112), with [1-11] along [11-1], in 112.1 Å² and 170 atoms; the film is strained by −0.4% and −1.3% in the plane and +0.7% along its normal", "values": {"valence_offset_eV": 1.23, "conduction_offset_eV": 1.1, "work_of_separation_J_per_m2": 0.22, "shortest_distance_across_A": 3.39, "interface_dipole_eV": -1.81, "alignment": "staggered (type II), with the lower conduction edge in CdZnTe₂ and the higher valence edge in K₃AuO"}, "standard_errors": {"valence_offset_eV": 0.2, "conduction_offset_eV": 0.2, "interface_dipole_eV": 0.2}, "definitions": {"valence_offset_eV": "The film's valence edge less the substrate's.", "conduction_offset_eV": "The film's conduction edge less the substrate's.", "work_of_separation_J_per_m2": "The energy to part the interface into two relaxed slabs, with the film still strained.", "shortest_distance_across_A": "The shortest distance between an atom of the substrate and one of the film.", "interface_dipole_eV": "How far joining raises the film's levels against the substrate's, from where a common vacuum level puts them.", "standard_errors": "Rough allowances for tied endings, a field in a slab, charge in r²SCAN's bands or a semimetal's gap on the k-mesh. They aren't statistical, and leave out the method's own error."}, "search": ["the learned potential PET-MAD, with D3's dispersion, relaxed 32 placings, and has a work of separation of 0.38 J/m² for this one", "CdZnTe₂ ends, before relaxing and in one cell of its face, in CdZnTe₂, CdZnTe₂ at 2.3 Å", "K₃AuO ends, before relaxing and in one cell of its face, in K, KAuO at 1.8 Å (the cut goes through a plane of K₂, and leaves it partly filled, with K)", "CdZnTe₂'s indices are on its ordered cell's axes, and its (112) is the (110) face of its parent zincblende"], "other_endings": [], "bonding": "shortest distance across 3.39 Å (K–Te, the film's atom first); contacts within 1.17 times their covalent radii and 0.7 Å of both atoms' shortest: K–Te 6.2 per nm² at 3.39–3.93 Å, K–Cd 0.9 per nm² at 3.87 Å", "structure": {"cell_A": [[0.0, 8.943, 0.0], [-12.531, 0.0, 0.0], [0.0, 0.0, 57.6]], "symbols": "Te Cd Zn Te Te Cd Zn Te Te Cd Zn Te Te Cd Zn Te Te Cd Zn Te Te Cd Zn Te Te Cd Zn Te Te Cd Zn Te Te Cd Zn Te Te Cd Zn Te Te Cd Zn Te Te Cd Zn Te Te Cd Zn Te Te Cd Zn Te Te Cd Zn Te Te Cd Zn Te Te Cd Zn Te Te Cd Zn Te Te Cd Zn Te Te Cd Zn Te K K Au O K K K Au O K K K Au O K K K Au O K K K Au O K K K Au O K K K Au O K K K Au O K K K Au O K K K Au O K K K Au O K K K Au O K K K Au O K K K Au O K K K Au O K K K Au O K K K Au O K K K Au O K", "substrate_atoms": 80, "positions_from_the_learned_potential_A": [[-4.73, 8.49, 6.67], [-3.59, 1.92, 7.49], [-3.58, 6.33, 7.53], [-4.94, 4.25, 6.84], [-1.54, 6.3, 9.12], [-6.18, 8.62, 9.08], [-6.24, 4.15, 9.12], [-1.52, 2.0, 9.32], [-4.7, 4.1, 11.3], [-3.13, 6.42, 11.42], [-3.13, 1.95, 11.42], [-4.7, 8.75, 11.51], [-1.57, 1.9, 13.56], [-6.27, 4.23, 13.65], [-6.27, 8.7, 13.65], [-1.57, 6.56, 13.75], [-4.7, 8.65, 15.8], [-3.13, 2.03, 15.89], [-3.13, 6.5, 15.89], [-4.7, 4.36, 15.98], [-1.57, 6.45, 18.03], [-6.27, 8.78, 18.12], [-6.27, 4.31, 18.12], [-1.57, 2.17, 18.22], [-4.7, 4.26, 20.27], [-3.13, 6.59, 20.36], [-3.13, 2.11, 20.36], [-4.7, 8.92, 20.45], [-1.63, 2.04, 22.55], [-6.27, 4.36, 22.54], [-6.26, 8.88, 22.55], [-1.6, 6.71, 22.75], [-4.72, 8.81, 24.75], [-3.12, 2.19, 24.94], [-3.16, 6.67, 24.9], [-4.72, 4.5, 24.92], [-1.85, 6.57, 27.22], [-6.85, 8.83, 26.48], [-6.82, 4.41, 26.41], [-1.49, 2.34, 27.27], [-11.0, 8.49, 6.67], [-9.85, 1.92, 7.49], [-9.84, 6.33, 7.53], [-11.21, 4.25, 6.84], [-7.8, 6.3, 9.12], [-12.44, 8.62, 9.08], [-12.51, 4.15, 9.12], [-7.78, 2.0, 9.32], [-10.97, 4.1, 11.3], [-9.4, 6.42, 11.42], [-9.4, 1.95, 11.42], [-10.96, 8.75, 11.51], [-7.83, 1.9, 13.56], [0.0, 4.23, 13.65], [0.0, 8.7, 13.65], [-7.83, 6.56, 13.75], [-10.96, 8.65, 15.8], [-9.4, 2.03, 15.89], [-9.4, 6.5, 15.89], [-10.96, 4.36, 15.98], [-7.83, 6.45, 18.03], [0.0, 8.78, 18.12], [0.0, 4.31, 18.12], [-7.83, 2.17, 18.22], [-10.96, 4.26, 20.27], [-9.4, 6.59, 20.36], [-9.4, 2.11, 20.36], [-10.96, 8.92, 20.45], [-7.86, 2.06, 22.56], [-0.07, 4.36, 22.5], [-0.03, 8.86, 22.52], [-7.8, 6.71, 22.68], [-10.93, 8.8, 24.65], [-9.33, 2.16, 24.97], [-9.45, 6.62, 24.72], [-10.97, 4.46, 24.84], [-8.23, 6.5, 27.06], [-0.42, 8.83, 26.49], [-0.44, 4.56, 26.44], [-7.88, 2.29, 27.44], [-4.58, 3.1, 50.93], [-3.91, 6.6, 49.59], [-1.73, 3.5, 49.27], [-5.72, 4.72, 49.53], [-2.72, 0.44, 47.83], [-4.84, 3.46, 47.46], [-1.6, 3.31, 45.82], [-3.69, 6.29, 45.82], [-3.69, 1.82, 45.82], [-4.73, 3.31, 43.98], [-2.64, 0.33, 43.98], [-3.69, 6.29, 42.13], [-1.6, 3.31, 42.13], [-5.77, 4.8, 42.13], [-2.64, 0.33, 40.28], [-4.73, 3.31, 40.28], [-1.6, 3.31, 38.44], [-3.69, 6.29, 38.44], [-3.69, 1.82, 38.44], [-4.73, 3.31, 36.59], [-2.64, 0.33, 36.59], [-3.64, 6.27, 34.77], [-1.61, 3.35, 34.88], [-5.76, 4.81, 34.79], [-2.74, 0.49, 33.1], [-4.79, 3.46, 32.76], [-1.85, 3.68, 30.64], [-3.73, 6.54, 31.47], [-3.7, 1.8, 31.13], [-2.59, 0.13, 29.69], [-8.76, 0.12, 50.93], [-8.09, 3.62, 49.59], [-5.91, 0.52, 49.27], [-9.9, 1.74, 49.53], [-6.9, 6.4, 47.83], [-9.02, 0.48, 47.46], [-5.77, 0.33, 45.82], [-7.86, 3.31, 45.82], [-7.86, 7.78, 45.82], [-8.91, 0.33, 43.98], [-6.82, 6.29, 43.98], [-7.86, 3.31, 42.13], [-5.77, 0.33, 42.13], [-9.95, 1.82, 42.13], [-6.82, 6.29, 40.28], [-8.91, 0.33, 40.28], [-5.77, 0.33, 38.44], [-7.86, 3.31, 38.44], [-7.86, 7.78, 38.44], [-8.91, 0.33, 36.59], [-6.82, 6.29, 36.59], [-7.85, 3.29, 34.73], [-5.81, 0.39, 34.88], [-9.94, 1.82, 34.74], [-6.95, 6.46, 33.15], [-9.0, 0.42, 32.66], [-6.07, 0.75, 30.73], [-8.05, 3.54, 31.37], [-7.73, 7.69, 31.07], [-6.41, 5.96, 29.86], [-0.41, 6.08, 50.93], [-12.26, 0.64, 49.59], [-10.09, 6.48, 49.27], [-1.54, 7.7, 49.53], [-11.07, 3.42, 47.83], [-0.66, 6.44, 47.46], [-9.95, 6.29, 45.82], [-12.04, 0.33, 45.82], [-12.04, 4.8, 45.82], [-0.55, 6.29, 43.98], [-11.0, 3.31, 43.98], [-12.04, 0.33, 42.13], [-9.95, 6.29, 42.13], [-1.6, 7.78, 42.13], [-11.0, 3.31, 40.28], [-0.55, 6.29, 40.28], [-9.95, 6.29, 38.44], [-12.04, 0.33, 38.44], [-12.04, 4.8, 38.44], [-0.55, 6.29, 36.59], [-11.0, 3.31, 36.59], [-12.03, 0.34, 34.67], [-10.0, 6.34, 34.88], [-1.56, 7.78, 34.75], [-11.08, 3.45, 32.99], [-0.53, 6.41, 32.67], [-10.06, 6.59, 30.47], [-12.18, 0.52, 31.22], [-11.95, 4.73, 30.96], [-10.88, 3.1, 29.43]], "relaxed_positions_A": [[-4.73, 8.49, 6.67], [-3.59, 1.92, 7.49], [-3.58, 6.33, 7.53], [-4.94, 4.25, 6.84], [-1.54, 6.3, 9.12], [-6.18, 8.62, 9.08], [-6.24, 4.15, 9.12], [-1.52, 2.0, 9.32], [-4.7, 4.1, 11.3], [-3.13, 6.42, 11.42], [-3.13, 1.95, 11.42], [-4.7, 8.75, 11.51], [-1.57, 1.9, 13.56], [-6.27, 4.23, 13.65], [-6.27, 8.7, 13.65], [-1.57, 6.56, 13.75], [-4.7, 8.65, 15.8], [-3.13, 2.03, 15.89], [-3.13, 6.5, 15.89], [-4.7, 4.36, 15.98], [-1.57, 6.45, 18.03], [-6.27, 8.78, 18.12], [-6.27, 4.31, 18.12], [-1.57, 2.17, 18.22], [-4.7, 4.26, 20.27], [-3.13, 6.59, 20.36], [-3.13, 2.11, 20.36], [-4.7, 8.92, 20.45], [-1.64, 2.03, 22.56], [-6.27, 4.35, 22.57], [-6.26, 8.88, 22.58], [-1.6, 6.71, 22.73], [-4.73, 8.8, 24.78], [-3.12, 2.16, 24.98], [-3.12, 6.68, 24.93], [-4.7, 4.5, 24.92], [-1.82, 6.56, 27.23], [-6.83, 8.84, 26.6], [-6.8, 4.43, 26.41], [-1.49, 2.34, 27.29], [-11.0, 8.49, 6.67], [-9.85, 1.92, 7.49], [-9.84, 6.33, 7.53], [-11.21, 4.25, 6.84], [-7.8, 6.3, 9.12], [-12.44, 8.62, 9.08], [-12.51, 4.15, 9.12], [-7.78, 2.0, 9.32], [-10.97, 4.1, 11.3], [-9.4, 6.42, 11.42], [-9.4, 1.95, 11.42], [-10.96, 8.75, 11.51], [-7.83, 1.9, 13.56], [0.0, 4.23, 13.65], [0.0, 8.7, 13.65], [-7.83, 6.56, 13.75], [-10.96, 8.65, 15.8], [-9.4, 2.03, 15.89], [-9.4, 6.5, 15.89], [-10.96, 4.36, 15.98], [-7.83, 6.45, 18.03], [0.0, 8.78, 18.12], [0.0, 4.31, 18.12], [-7.83, 2.17, 18.22], [-10.96, 4.26, 20.27], [-9.4, 6.59, 20.36], [-9.4, 2.11, 20.36], [-10.96, 8.92, 20.45], [-7.87, 2.05, 22.56], [-0.07, 4.35, 22.53], [-0.03, 8.86, 22.56], [-7.8, 6.71, 22.67], [-10.94, 8.8, 24.68], [-9.31, 2.16, 25.01], [-9.42, 6.62, 24.76], [-10.96, 4.47, 24.83], [-8.22, 6.5, 27.09], [-0.37, 8.83, 26.59], [-0.38, 4.55, 26.51], [-7.88, 2.31, 27.44], [-4.57, 3.1, 50.91], [-3.9, 6.61, 49.58], [-1.72, 3.5, 49.25], [-5.71, 4.73, 49.52], [-2.71, 0.44, 47.82], [-4.83, 3.47, 47.45], [-1.59, 3.31, 45.81], [-3.68, 6.29, 45.81], [-3.68, 1.82, 45.81], [-4.72, 3.31, 43.96], [-2.63, 0.33, 43.96], [-3.68, 6.29, 42.12], [-1.59, 3.31, 42.12], [-5.77, 4.8, 42.12], [-2.63, 0.33, 40.27], [-4.72, 3.31, 40.27], [-1.59, 3.31, 38.42], [-3.68, 6.29, 38.42], [-3.68, 1.82, 38.42], [-4.72, 3.31, 36.58], [-2.63, 0.33, 36.58], [-3.64, 6.27, 34.77], [-1.6, 3.36, 34.83], [-5.77, 4.82, 34.75], [-2.76, 0.52, 33.11], [-4.79, 3.46, 32.75], [-1.86, 3.68, 30.69], [-3.71, 6.51, 31.48], [-3.69, 1.79, 31.11], [-2.61, 0.11, 29.74], [-8.75, 0.12, 50.91], [-8.08, 3.63, 49.58], [-5.9, 0.52, 49.25], [-9.89, 1.74, 49.52], [-6.89, 6.4, 47.82], [-9.01, 0.49, 47.45], [-5.77, 0.33, 45.81], [-7.85, 3.31, 45.81], [-7.85, 7.78, 45.81], [-8.9, 0.33, 43.96], [-6.81, 6.29, 43.96], [-7.85, 3.31, 42.12], [-5.77, 0.33, 42.12], [-9.94, 1.82, 42.12], [-6.81, 6.29, 40.27], [-8.9, 0.33, 40.27], [-5.77, 0.33, 38.42], [-7.85, 3.31, 38.42], [-7.85, 7.78, 38.42], [-8.9, 0.33, 36.58], [-6.81, 6.29, 36.58], [-7.85, 3.3, 34.72], [-5.8, 0.39, 34.85], [-9.94, 1.82, 34.69], [-6.97, 6.5, 33.16], [-9.01, 0.42, 32.65], [-6.08, 0.77, 30.78], [-8.05, 3.52, 31.34], [-7.72, 7.7, 31.03], [-6.41, 5.95, 29.91], [-0.4, 6.08, 50.91], [-12.25, 0.65, 49.58], [-10.08, 6.49, 49.25], [-1.53, 7.71, 49.52], [-11.06, 3.42, 47.82], [-0.65, 6.45, 47.45], [-9.94, 6.29, 45.81], [-12.03, 0.33, 45.81], [-12.03, 4.8, 45.81], [-0.54, 6.29, 43.96], [-10.99, 3.31, 43.96], [-12.03, 0.33, 42.12], [-9.94, 6.29, 42.12], [-1.59, 7.78, 42.12], [-10.99, 3.31, 40.27], [-0.54, 6.29, 40.27], [-9.94, 6.29, 38.42], [-12.03, 0.33, 38.42], [-12.03, 4.8, 38.42], [-0.54, 6.29, 36.58], [-10.99, 3.31, 36.58], [-12.03, 0.34, 34.68], [-9.99, 6.34, 34.84], [-1.56, 7.78, 34.72], [-11.1, 3.48, 32.99], [-0.53, 6.42, 32.65], [-10.09, 6.6, 30.52], [-12.16, 0.49, 31.17], [-11.95, 4.73, 30.91], [-10.85, 3.05, 29.5]], "largest_force_eV_per_A": 0.06}, "notes_on_the_results": {"warnings": ["K₃AuO's bare levels, and so the dipole, are those of its partly filled plane, and may be far from a real surface's. So may the line-up, where the crystals hardly bond.", "In r²SCAN's narrower gaps the two crystals' bands overlap, so charge that passes between them may make the offsets too small."]}, "run_times": ["structure search with the learned potential PET-MAD and D3 (170 atoms): 332 s on 16 vCPUs (AMD EPYC).", "r²SCAN+rVV10 potentials and edges of a bulk crystal in our DFT code, 2 runs (4 to 5 atoms): 5 s each on 16 vCPUs (AMD EPYC).", "HSE06 band edges of a bulk crystal in our DFT code, 2 runs (4 to 5 atoms): 5 to 8 s each on 16 vCPUs (AMD EPYC).", "r²SCAN+rVV10 relaxation of a slab in our DFT code, 3 runs (80 to 170 atoms): 35 to 2,757 s each on 16 vCPUs (AMD EPYC, Intel Xeon).", "r²SCAN+rVV10 single point of a slab in our DFT code, 3 runs (80 to 170 atoms): 104 to 677 s each on 16 vCPUs (AMD EPYC)."]}